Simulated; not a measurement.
{"series": "Adsorption of water and the alcohols, ROH, on bare GaN(10-10)", "what_changes": "the group R", "about": "These values are gathered from the members' own records, and the series may have further members that aren't given here. A pair of members is compared in the methods that have both. The methods disagree on it if two put it in opposite orders, each by more than any stated margin, and it's otherwise too close to tell if one is within that margin. Signs are counted likewise. A percentage is null where the mean size is within the margin. Agreement between methods doesn't show that they're right.", "quantities": [{"quantity": "adsorption energy, in eV", "methods_and_checks": ["Plane-wave PAW DFT, with one adsorbate in a periodic slab's cell. A learned potential proposed the poses, r²SCAN+rVV10 relaxed the best, and the other functionals took its lowest structure, which they relaxed again on metals and left as it was elsewhere, so another form may be lower in them. Each value is for the lowest structure found in which the adsorbate stays whole, counted from the clean slab and the free adsorbate, and is negative for binding. A member that reacted in every start, or in effect in its lowest structure, is missing. Reactions weren't searched for and no barrier was calculated, so a member with no remark on a lower product may be only metastable too. Members can also differ in their cell, as each one's coverage shows, and unlike surfaces in their slab's thickness and in how fully they're ended."], "members": [{"member": "MeOH", "note": "1.0 per nm²; O bonded to the surface's Ga at 2.04 Å; the search also met a lower product of a reaction, at -2.42 eV in r²SCAN+rVV10; its class is unchecked against measurements", "r²SCAN+rVV10": -1.24, "rev-vdW-DF2": -1.06, "RPBE-D3": -0.95, "HSE06-D3": -1.18, "ωB97M-V": -1.24}, {"member": "EtOH", "note": "1.0 per nm²; H partly bonded to the surface's Ga at 1.97 Å, hydrogen-bonded; the search also met a lower product of a reaction, at -2.56 eV in r²SCAN+rVV10; its class is unchecked against measurements; its own record has a doubt. ", "r²SCAN+rVV10": -0.78, "rev-vdW-DF2": -0.67, "RPBE-D3": -0.68, "HSE06-D3": -0.78, "ωB97M-V": -0.67}, {"member": "iPrOH", "note": "1.0 per nm²; O bonded to the surface's Ga at 1.99 Å, hydrogen-bonded; the search also met a lower product of a reaction, at -2.58 eV in r²SCAN+rVV10; its class is unchecked against measurements", "r²SCAN+rVV10": -1.82, "rev-vdW-DF2": -1.64, "RPBE-D3": -1.53, "HSE06-D3": -1.79, "ωB97M-V": -1.78}], "agreement": {"margin": 0.05, "all methods": {"on_each_member's_sign": {"agree": 3, "disagree": 0}, "on_each_pair's_order": {"agree": 3, "disagree": 0}}, "rev-vdW-DF2 against r²SCAN+rVV10": {"on_each_member's_sign": {"agree": 3, "disagree": 0}, "on_each_pair's_order": {"agree": 3, "disagree": 0}, "mean_difference": 0.157, "mean_absolute_difference_as_percent_of_the_mean_size": 12.2, "mean_absolute_difference_in_changes_between_members_as_percent_of_their_mean_size": 6.7}, "RPBE-D3 against r²SCAN+rVV10": {"on_each_member's_sign": {"agree": 3, "disagree": 0}, "on_each_pair's_order": {"agree": 3, "disagree": 0}, "mean_difference": 0.227, "mean_absolute_difference_as_percent_of_the_mean_size": 17.7, "mean_absolute_difference_in_changes_between_members_as_percent_of_their_mean_size": 18.3}, "HSE06-D3 against r²SCAN+rVV10": {"on_each_member's_sign": {"agree": 3, "disagree": 0}, "on_each_pair's_order": {"agree": 3, "disagree": 0}, "mean_difference": 0.03, "mean_absolute_difference_as_percent_of_the_mean_size": 2.3, "mean_absolute_difference_in_changes_between_members_as_percent_of_their_mean_size": 5.8}, "ωB97M-V against r²SCAN+rVV10": {"on_each_member's_sign": {"agree": 3, "disagree": 0}, "on_each_pair's_order": {"agree": 3, "disagree": 0}, "mean_difference": 0.05, "mean_absolute_difference_as_percent_of_the_mean_size": 3.9, "mean_absolute_difference_in_changes_between_members_as_percent_of_their_mean_size": 10.6}}}]}